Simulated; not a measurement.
{"series": "Selective deposition: Ru(tmm)(CO)₃ [tricarbonyl(trimethylenemethane)ruthenium] on a layer of Hhfac [hexafluoroacetylacetone (enol)] on each surface", "what_changes": "the surface", "about": "These values are gathered from the members' own records, and the series may have further members that aren't given here. A pair of members is compared in the methods that have both. The methods disagree on it if two put it in opposite orders, each by more than any stated margin, and it's otherwise too close to tell if one is within that margin. Signs are counted likewise. A percentage is null where the mean size is within the margin. Agreement between methods doesn't show that they're right.", "quantities": [{"quantity": "the whole precursor's adsorption energy on the full layer, in eV", "methods_and_checks": ["Plane-wave PAW DFT on slabs in the DFT code. Learned potentials proposed the structures, r²SCAN+rVV10 converged them, and any other method is a single point on those. Energies have no zero-point terms. Each member has the fastest of its searched reactions, by transition-state theory at 250 °C and 10 Pa, so the sort can change along the series. A product can fall back until its by-product leaves, or until a further step uses it up, which is assumed to take a second. An H atom that splits off an arriving molecule on a metal is assumed not to return. The layer is one packing in a small periodic cell, on an ideal slab, and a missing molecule repeats in every cell. A real layer has a range of gaps, and boundaries and dirt, and can spread aside to make room. A co-reactant can also change it, as by hydrolysing a silane's remaining ligands. So these numbers don't say whether a real film grows. No barrier in a layer has been checked against a measurement. Forty cases on layers were searched again, from another seed and with twice the effort. In r²SCAN+rVV10, 76 bound states moved by 0.06 eV on average (5% of the binding), and three were lower by 0.2 to 0.9 eV. 126 reactions' tops moved by 0.15 eV (13% of their mean distance from the gas's level): 12 were lower by 0.2 to 1.3 eV, and 14 higher by 0.2 to 1.0. So the fastest rate at 250 °C moved over a hundredfold on 17 of 75 faces. Both searches share their potentials and their rules for sites, and can miss the same path. These are calculated steps on ideal slabs, and no forecast of whether or where a film grows, even where the methods agree. A rule that we built on such steps called 22 of 50 published cases of selective deposition rightly (44%), where always saying “no selectivity” gets 25."], "members": [{"member": "amorphous Si₃N₄ with 4.3 NH₂ and 4.3 NH per nm²", "r²SCAN+rVV10": -0.56, "rev-vdW-DF2": -0.44, "optB88-vdW": -0.69, "HSE06-D3(BJ)": -0.45}]}, {"quantity": "the energy of the fastest reaction's top on the full layer, from the reactants, in eV", "methods_and_checks": ["Plane-wave PAW DFT on slabs in the DFT code. Learned potentials proposed the structures, r²SCAN+rVV10 converged them, and any other method is a single point on those. Energies have no zero-point terms. Each member has the fastest of its searched reactions, by transition-state theory at 250 °C and 10 Pa, so the sort can change along the series. A product can fall back until its by-product leaves, or until a further step uses it up, which is assumed to take a second. An H atom that splits off an arriving molecule on a metal is assumed not to return. The layer is one packing in a small periodic cell, on an ideal slab, and a missing molecule repeats in every cell. A real layer has a range of gaps, and boundaries and dirt, and can spread aside to make room. A co-reactant can also change it, as by hydrolysing a silane's remaining ligands. So these numbers don't say whether a real film grows. No barrier in a layer has been checked against a measurement. Forty cases on layers were searched again, from another seed and with twice the effort. In r²SCAN+rVV10, 76 bound states moved by 0.06 eV on average (5% of the binding), and three were lower by 0.2 to 0.9 eV. 126 reactions' tops moved by 0.15 eV (13% of their mean distance from the gas's level): 12 were lower by 0.2 to 1.3 eV, and 14 higher by 0.2 to 1.0. So the fastest rate at 250 °C moved over a hundredfold on 17 of 75 faces. Both searches share their potentials and their rules for sites, and can miss the same path. These are calculated steps on ideal slabs, and no forecast of whether or where a film grows, even where the methods agree. A rule that we built on such steps called 22 of 50 published cases of selective deposition rightly (44%), where always saying “no selectivity” gets 25."], "members": [{"member": "amorphous Si₃N₄ with 4.3 NH₂ and 4.3 NH per nm²", "note": "[C₅HF₆O₂]* + Ru(tmm)(CO)₃ → [C₅HF₆O₂]Ru(tmm)(CO)₂* + CO, where the inhibitor's group is in square brackets.", "r²SCAN+rVV10": 1.56, "rev-vdW-DF2": 1.78, "optB88-vdW": 1.36, "HSE06-D3(BJ)": 1.76}]}, {"quantity": "the whole precursor's adsorption energy on the layer with one molecule missing, in eV", "methods_and_checks": ["Plane-wave PAW DFT on slabs in the DFT code. Learned potentials proposed the structures, r²SCAN+rVV10 converged them, and any other method is a single point on those. Energies have no zero-point terms. Each member has the fastest of its searched reactions, by transition-state theory at 250 °C and 10 Pa, so the sort can change along the series. A product can fall back until its by-product leaves, or until a further step uses it up, which is assumed to take a second. An H atom that splits off an arriving molecule on a metal is assumed not to return. The layer is one packing in a small periodic cell, on an ideal slab, and a missing molecule repeats in every cell. A real layer has a range of gaps, and boundaries and dirt, and can spread aside to make room. A co-reactant can also change it, as by hydrolysing a silane's remaining ligands. So these numbers don't say whether a real film grows. No barrier in a layer has been checked against a measurement. Forty cases on layers were searched again, from another seed and with twice the effort. In r²SCAN+rVV10, 76 bound states moved by 0.06 eV on average (5% of the binding), and three were lower by 0.2 to 0.9 eV. 126 reactions' tops moved by 0.15 eV (13% of their mean distance from the gas's level): 12 were lower by 0.2 to 1.3 eV, and 14 higher by 0.2 to 1.0. So the fastest rate at 250 °C moved over a hundredfold on 17 of 75 faces. Both searches share their potentials and their rules for sites, and can miss the same path. These are calculated steps on ideal slabs, and no forecast of whether or where a film grows, even where the methods agree. A rule that we built on such steps called 22 of 50 published cases of selective deposition rightly (44%), where always saying “no selectivity” gets 25."], "members": [{"member": "amorphous Si₃N₄ with 4.3 NH₂ and 4.3 NH per nm²", "r²SCAN+rVV10": -0.78, "rev-vdW-DF2": -0.66, "optB88-vdW": -0.94, "HSE06-D3(BJ)": -0.82, "ωB97M-V": -0.83}]}, {"quantity": "the energy of the fastest reaction's top on the layer with one molecule missing, from the reactants, in eV", "methods_and_checks": ["Plane-wave PAW DFT on slabs in the DFT code. Learned potentials proposed the structures, r²SCAN+rVV10 converged them, and any other method is a single point on those. Energies have no zero-point terms. Each member has the fastest of its searched reactions, by transition-state theory at 250 °C and 10 Pa, so the sort can change along the series. A product can fall back until its by-product leaves, or until a further step uses it up, which is assumed to take a second. An H atom that splits off an arriving molecule on a metal is assumed not to return. The layer is one packing in a small periodic cell, on an ideal slab, and a missing molecule repeats in every cell. A real layer has a range of gaps, and boundaries and dirt, and can spread aside to make room. A co-reactant can also change it, as by hydrolysing a silane's remaining ligands. So these numbers don't say whether a real film grows. No barrier in a layer has been checked against a measurement. Forty cases on layers were searched again, from another seed and with twice the effort. In r²SCAN+rVV10, 76 bound states moved by 0.06 eV on average (5% of the binding), and three were lower by 0.2 to 0.9 eV. 126 reactions' tops moved by 0.15 eV (13% of their mean distance from the gas's level): 12 were lower by 0.2 to 1.3 eV, and 14 higher by 0.2 to 1.0. So the fastest rate at 250 °C moved over a hundredfold on 17 of 75 faces. Both searches share their potentials and their rules for sites, and can miss the same path. These are calculated steps on ideal slabs, and no forecast of whether or where a film grows, even where the methods agree. A rule that we built on such steps called 22 of 50 published cases of selective deposition rightly (44%), where always saying “no selectivity” gets 25."], "members": [{"member": "amorphous Si₃N₄ with 4.3 NH₂ and 4.3 NH per nm²", "note": "N–H* + Ru(tmm)(CO)₃ → N–Ru(CO)₃(tmm·H)*.", "r²SCAN+rVV10": 0.39, "rev-vdW-DF2": 0.41, "optB88-vdW": 0.1, "HSE06-D3(BJ)": 0.39, "ωB97M-V": 0.59}]}]}